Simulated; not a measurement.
{"formula": "Cs2TaSeBr5", "space_group": "I4mm", "property": "band gap", "method": {"name": "HSE06, without phonons or spin–orbit coupling, but for the values that name the coupling", "program": "dft", "known_error": "We have no test on such crystals, and in our tests on other compounds of early transition metals HSE06 was usually wider than the measured gap, mostly an edge of absorption, by 0.4 to 1.0 eV."}, "notes": ["The change that spin–orbit coupling makes to the gap is from HSE06 made self-consistent with it.", "Coordinates of k are in the reciprocal axes of the conventional cell."], "values": {"band_gap_eV": 2.56, "gap_type": "indirect", "valence_top_at": "Γ", "conduction_bottom_at": "zone-boundary point k = (0, 0, 1)", "least_direct_gap_eV": 2.62, "least_direct_gap_at": "Γ", "band_gap_with_spin_orbit_eV": 2.47, "least_direct_gap_with_spin_orbit_eV": 2.52}, "structure": {"cell": {"a": 7.479, "c": 10.85}, "sites": [["Cs", "4b", 0, 0.5, 0], ["Ta", "2a", 0, 0, 0.226], ["Se", "2a", 0, 0, 0.0114], ["Br", "2a", 0, 0, 0.4812], ["Br", "8c", 0.2412, 0.2412, 0.2513]], "relaxed_in": "r²SCAN+rVV10", "starting_structure": "a guess, made by putting other elements into another crystal's structure, and relaxing or resizing it with learned potentials"}, "ground_state": {"method": "r²SCAN+rVV10", "program": "dft", "energy_above_hull_meV_per_atom": 0, "band_gap_eV": 1.86, "band_gap_with_spin_orbit_eV": 1.78, "magnetic_order": "none"}, "run_times": {"this_property": ["HSE06 single point with band energies (9 atoms, 3×3×3 k-mesh, bands at 5 k-points): 12 s on 16 vCPUs (AMD EPYC).", "HSE06 single point (9 atoms, 16 k-points): 9 s on 16 vCPUs (AMD EPYC).", "HSE06+SOC single point (9 atoms, 16 k-points): 69 s on 16 vCPUs (Intel Xeon).", "Together these used 24 vCPU-minutes."]}}